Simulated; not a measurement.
{"capacitor": "A film of polar (Pca2₁) Hf₀.₅Zr₀.₅O₂ (001), 8 cation planes thick, at the polar bulk's lattice, between Al(111) electrodes", "model": "It's a periodic stack at 0 K, which starts as one domain with abrupt, coherent interfaces, though the search may move their outermost anions. One slab of the electrode joins the film's top to the next image's bottom, which shorts the capacitor. The cell's area is 26.4 Å², each plane has 2 of the film's cations, and the electrodes are strained onto it. The alloy is one ordered arrangement, with the same composition in every layer, so its gap can differ from a random alloy's. Unless a change is named, the film starts stoichiometric, with each face ending in half of a plane of O, one for each outermost cation. Polarisation is counted from the cubic fluorite's, with every O kept between its two planes of cations.", "method": "Plane-wave PAW DFT in VASP 6.6.1 at 520 eV, with 6 irreducible k-points, Gaussian smearing of 0.15 eV and no spin. For each face the learned potential PET-MAD proposed structures, from a basin-hopping search of the registry and the outermost atoms' places, at one orientation of the electrode. Where it found several low ones, they were ranked by three DFT steps each, in a film of 6 cation planes whose middle was held as in the bulk. The whole stack's atoms and its third cell vector were then relaxed in r²SCAN+rVV10, with PET-MAD proposing the steps. Every other method is a single point on that structure. A barrier is the distance from the Fermi level to the film's band edge, extrapolated to its outermost cations along the straight line of the electrostatic potential at its middle's atoms, whose slope is the field. In a polar (001) fluorite that line is fitted with a tail from each face, which falls to 31% a plane, so its field is the one that the middle would have without the faces' distortions. r²SCAN+rVV10's edges are those of a crystal that repeats the film's middle, on a Γ-centred mesh and without spin–orbit coupling. Each other method's edges are those, moved by its difference from r²SCAN+rVV10 in the bulk. r²SCAN+rVV10, PBEsol, LDA and RPBE, whose gaps are too small, are each self-consistent in the whole stack, as is TASK, whose gap is wider. The values with HSE06's edges keep r²SCAN+rVV10's potential and Fermi level in the stack. Here HSE06 is also self-consistent in the whole stack, electrode included, on a coarser mesh of 2 irreducible k-points. Its difference from r²SCAN+rVV10 on that mesh is added to r²SCAN+rVV10's values on the usual one. A hybrid isn't reliable in metals, so neither HSE06 value is a reference for the other. As a second code, Quantum ESPRESSO 7.5 repeats PBEsol on the same structure and k-points, with PseudoDojo's norm-conserving pseudopotentials at 84 Ry.", "known_errors": "These ideal interfaces miss our marks against measured ones, which are rough, oxidised and full of defects. Our 52 barriers with HSE06's edges are a mean of 0.6 eV (28%) off, counting three that we couldn't calculate as wholly wrong, and their changes between electrodes 0.47 eV (94%), with 71% of signs right. In GaN the Fermi level always came out too near the valence band, by up to 1.2 eV. In our own tests, HSE06 in the whole stack differed from its edges alone by a mean of 0.15 eV, and by up to 0.7 (25%). An electrode twice as thick moved two stacks' barriers by up to 0.07 eV (3%), and Quantum ESPRESSO matched VASP's PBEsol barriers to a mean of 0.01 eV (under 1%). Faces of nearly the same energy can have very different barriers, and the search can miss a lower one. Between HfO₂, Hf₀.₅Zr₀.₅O₂ and ZrO₂ on one electrode, beyond the usual shift between those films, 30% of the barriers differed by over 0.25 eV (14% of their mean), and the worst by 2.5 eV, which can reverse the change on switching. So such a difference may come from the face that was found, and not from the film or electrode.", "numerical_checks": "The relaxation took 5 DFT points, and left a largest force of 0.026 eV/Å. With the faces' tails fitted, r²SCAN+rVV10's voltage across the film, as the top's barrier less the bottom's, is 0.19 V, where a plain line gives 0.02. A single point with spin ended with no moment over 0.05 µB. A finer k-mesh moves PBEsol's barriers by up to 0.033 eV (0.8% of its gap), and the voltage across the film from 0.182 to 0.170 V (by 6%).", "doubts": ["The electrode is strained by up to 6.9%."], "the_film's_bulk": {"lattice": "stress-free", "atoms_in_its_cell": 12, "that_cell's_r²SCAN+rVV10_edges_A": [5.245, 5.035, 5.057], "angles_deg": [90.0, 90.0, 90.0], "gaps_eV": {"r²SCAN+rVV10": 4.59, "PBEsol": 4.03, "LDA": 3.97, "RPBE": 4.14, "TASK": 5.33, "HSE06": 5.75}, "the_polar_phase's_r²SCAN+rVV10_polarisation_across_the_film_uC_per_cm2": 54.7, "its_PBEsol_optical_permittivity": 5.22}, "the_electrodes": {"crystal": "fcc Al", "face": "Al(111)", "r²SCAN+rVV10_bulk_a_b_c_A": [3.984, 3.984, 3.984], "principal_strains_to_fit_the_film_percent": [3.2, -6.9], "atomic_planes": 5, "atoms_in_its_first_plane": {"Al": 4}}, "outcome_polarised_upwards": "It stays polar, with 103% of the bulk's polarisation across its middle.", "barriers_at_the_bottom_and_top_eV": {"HSE06's edges on r²SCAN+rVV10's line-up": {"for_electrons": [1.83, 2.02], "for_holes": [3.91, 3.72]}, "r²SCAN+rVV10": {"for_electrons": [1.41, 1.6], "for_holes": [3.17, 2.99]}, "PBEsol": {"for_electrons": [1.18, 1.36], "for_holes": [2.84, 2.66]}, "LDA": {"for_electrons": [1.1, 1.31], "for_holes": [2.86, 2.66]}, "RPBE": {"for_electrons": [1.25, 1.43], "for_holes": [2.88, 2.7]}, "TASK": {"for_electrons": [1.68, 1.93], "for_holes": [3.63, 3.39]}, "HSE06 in the whole stack": {"for_electrons": [1.73, 1.91], "for_holes": [4.02, 3.84]}, "PBEsol in Quantum ESPRESSO": {"for_electrons": [1.19, 1.37], "for_holes": [2.84, 2.66]}}, "upward_field_in_the_film_MV_per_cm": {"r²SCAN+rVV10": 1.1, "PBEsol": 1.0, "LDA": 1.2, "RPBE": 1.0, "TASK": 1.4, "HSE06 in the whole stack": 1.0, "PBEsol in Quantum ESPRESSO": 1.0}, "barriers_on_the_coarser_mesh_eV": {"r²SCAN+rVV10": {"for_electrons": [1.49, 1.57], "for_holes": [3.09, 3.02]}, "HSE06": {"for_electrons": [1.81, 1.88], "for_holes": [3.94, 3.87]}}, "run_times": ["search for an interface's structure with the learned potential PET-MAD, 2 runs (44 atoms): 195 to 244 s each on 32 vCPUs (AMD EPYC).", "first relaxation of a capacitor with the learned potential PET-MAD, 7 runs (56 to 68 atoms): 12 to 16 s each on 8 vCPUs (AMD EPYC, Intel Xeon).", "PBEsol single points of a capacitor, and of a crystal that repeats its film's middle, in Quantum ESPRESSO (68 atoms): 844 s on 32 vCPUs (AMD EPYC)."]}